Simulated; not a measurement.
{"property": "cleavage with guests", "host": "Co", "host_structure": "hcp", "plane": "(0 0 0 1)", "guest": "H between sites", "coverage": "9.56 per nm², which is 1 in 2 of the plane's own cells", "series": ["The cleavage of hcp Co on (0 0 0 1), with guests between sites, 1 in 2 cells", "The cleavage of hcp Co on (0 0 0 1), with H between sites"], "definition": "The guests lie in an ordered sheet at the cut. The work of separation is the energy to part the crystal at a cut, per unit area, and so is the sum of the two new faces' energies. The rigid one moves the two sides apart with no atom relaxed, and the traction is its slope with the opening. The relaxed work's change for each guest is the guest's energy on the new face less that in the crystal, which is the segregation energy in Rice and Wang's theory of embrittlement. A negative one weakens the crystal. The number of guests is fixed, as in a fast fracture, and every cell is neutral. The relaxed work takes them from their lowest form in the crystal to their lowest on a face, and the rigid one parts the crystal as it has relaxed around them. The rigid values are those of one cut. The cut one layer further along, or one that leaves the guests on the other half, can be weaker. Other defects of the same atoms in the crystal, such as a guest on a host atom's site, with that atom pushed out, weren't searched, and may be lower. The z axis is the plane's normal, so a slab's upper face is (0 0 0 1).", "method": "PBEsol in VASP 6.6.1 (a patched build), on 16 sites that are 15.9 Å thick, in a cell of 2.46 × 4.26 Å, with about 12.5 Å of vacuum once they're apart. The learned potential PET-OMat ranked the plane's cuts, of which PBEsol's lowest was taken, and searched the clean faces for a reconstruction in this cell. It then relaxed the guest from a grid over the faces and from just under them, and from the crystal's empty spheres near the cut, in 140 relaxations. PBEsol relaxed the lowest forms, and every value and structure here is DFT's. In the crystal the plane's lattice and the cell's lean were held, and its height relaxed on the coarser mesh, so the traction at no opening isn't quite zero. The guest was given no moment of its own in its relaxations. Proposed forms in which a layer peels off, or a whole dense plane of a clean face slides onto other sites, were left out, since in a metastable crystal they begin another phase. The slab's middle, with 4 of its atoms, was held as in the crystal. The rest was relaxed on 64 k-points, and the energy is on 162 k-points, with Methfessel–Paxton smearing of 0.16 eV and, where its faces differ, a dipole correction. A relaxation had that only if the slab has a gap and its two vacuum levels differ by over 1 eV. The closed cell has the same points in the plane, and its cut was opened by lengthening its third vector, with fewer points along that as it opens, which can move the curve's tail by up to 3% of the work. All values are from plane waves to 600 eV and the PAW datasets Co_sv_GW and H_GW. Stresses were corrected for the basis's Pulay stress. The runs had collinear spin, from a ferromagnetic start. r²SCAN, RPBE and r²SCAN+rVV10 repeated the key energies, and the traction at PBEsol's peak, as single points on its structures, strained to their own lattices, but for r²SCAN+rVV10, which is on r²SCAN's. The other functionals had the starting moments of PBEsol's magnetic states, and tried no others. Bader's charges are from critic2. Neighbours are listed out to 2.98 Å, or to 1.22 times the nearest one's distance if that is more, and gaps are those on the k-mesh. There is no spin–orbit coupling, zero-point motion or temperature.", "known_errors": "On the cases calculated so far, the main method passed its check against published measurements, most of them taken from abstracts or at second hand: against hydrogen's measured heats of adsorption on metals, less those of solution, the sign was right in 16 of 16. The size was off by 27% (0.19 eV) at the median of 16, and typically 1.3 times the measured one, and the order was right in 96% of the pairs whose measurements differ by over 30%. In a few tests, a finer k-mesh, a thicker slab or single points in a second code, our DFT code, moved a guest's change in the relaxed work by about 0.01 eV, or under 1% of its cell's work. A harder search of 9 random cases moved none by over 0.01 eV. Those forms are included, but a face, or a guest on a site, may have a lower one too. The changes in the rigid work and the traction depend far more on the guest's form, and on how it lies to the cut: with N in AlN, two equally low forms give the first as 0.0 and −1.0 eV. r²SCAN overstates ferromagnetic metals' moments, so PBEsol is the main method here.", "change_in_the_relaxed_work_eV_per_guest": {"PBEsol": -0.59, "r2SCAN": -0.65, "RPBE": -0.61, "r2SCAN+rVV10": -0.64}, "agreement_on_that_change": "The methods agree on the sign. They span 0.06 eV, or 10% of their mean size.", "change_in_the_relaxed_work_percent": {"PBEsol": -17.9, "r2SCAN": -22.4, "RPBE": -23.6, "r2SCAN+rVV10": -19.2}, "change_in_the_rigid_work_eV_per_guest": {"PBEsol": -0.56, "r2SCAN": -0.63, "RPBE": -0.57, "r2SCAN+rVV10": -0.62}, "change_in_the_peak_traction_percent": {"PBEsol": -9.1, "r2SCAN": -14.5, "RPBE": -10.6, "r2SCAN+rVV10": -13.9}, "agreement_on_the_traction's_change": "The methods agree on the sign. They span 5.4 percentage points, or 45% of their mean size.", "relaxed_work_of_separation_J_per_m2": {"with_guests": {"PBEsol": 4.16, "r2SCAN": 3.4, "RPBE": 2.9, "r2SCAN+rVV10": 4.11}, "clean": {"PBEsol": 5.07, "r2SCAN": 4.38, "RPBE": 3.8, "r2SCAN+rVV10": 5.08}}, "peak_traction_GPa": {"with_guests": {"PBEsol": 33.0, "r2SCAN": 29.7, "RPBE": 25.8, "r2SCAN+rVV10": 31.7}, "clean": {"PBEsol": 36.3, "r2SCAN": 34.7, "RPBE": 28.9, "r2SCAN+rVV10": 36.9}}, "cut": {"bonds_broken_in_the_cell": "6 Co–Co of 2.44 Å", "outermost_atoms": "2 Co on both faces", "gap_between_its_atomic_planes_ang": 1.98}, "perfect_crystal_PBEsol": {"space_group": "P6_3/mmc (194)", "conventional_cell_to_which_the_indices_refer": {"a_ang": 2.457, "c_ang": 3.969, "gamma": 120.0}, "atoms": [{"element": "Co", "neighbours_ang": "6 Co at 2.439, 6 Co at 2.457", "bader_charge_e": 0.0, "moment_muB": 1.64}]}, "guest_in_the_crystal_PBEsol": {"distance_from_the_cut's_middle_ang": 0.0, "neighbours_ang": "6 Co at 1.775, 2 H at 2.457", "bader_charge_e": -0.26, "moment_muB": -0.02, "expansion_along_the_normal_ang": 0.09, "starts_on_the_coarser_mesh": [{"start": "one of the search's", "ended": "as the one given"}, {"start": "one of the search's", "energy_eV": 0.43, "distance_from_the_cut's_middle_ang": 0.44, "neighbours_ang": "2 Co at 1.593, 2 Co at 1.601, 2 H at 2.457, 1 Co at 2.628, 5 Co at 2.860, 4 Co at 2.928", "moment_muB": -0.02}, {"start": "a shake of the best", "energy_eV": 0.0}], "structure": {"cell_ang": [[2.457, 0.0, 0.0], [0.0, 4.256, 0.0], [0.0, 0.0, 15.961]], "atoms_ang": ["Co -1.236 -0.743 1.038", "Co -1.236 0.702 3.011", "Co -1.236 -0.720 4.999", "Co -1.236 0.698 6.981", "Co -1.236 -0.720 8.963", "Co -1.236 0.699 10.946", "Co -1.236 -0.723 12.933", "Co -1.236 0.722 14.906", "Co -0.008 1.437 1.031", "Co -0.008 2.826 3.010", "Co -0.008 1.408 4.993", "Co -0.008 2.827 6.980", "Co -0.008 1.408 8.964", "Co -0.008 2.827 10.951", "Co -0.008 1.409 12.934", "Co -0.008 2.798 14.914", "H -0.008 -0.011 -0.008"]}}, "guest_on_a_face_PBEsol": {"face": "upper", "height_over_the_host's_outermost_atom_ang": 0.94, "neighbours_ang": "2 Co at 1.689, 1 Co at 1.762, 2 H at 2.457, 1 Co at 2.945", "bader_charge_e": -0.25, "moment_muB": -0.02, "work_function_eV": {"upper_face": 5.03, "lower_face": 5.14}, "moment_muB_per_cell": 25.33, "starts_on_the_coarser_mesh": [{"start": "one of the search's", "ended": "as the one given"}, {"start": "a shake of the best", "energy_eV": 0.0}], "structure": {"cell_ang": [[2.457, 0.0, 0.0], [0.0, 4.256, 0.0], [0.0, 0.0, 26.4]], "atoms_ang": ["Co -1.229 -0.708 6.287", "Co -1.229 0.709 8.217", "Co -1.229 -0.709 10.231", "Co -1.229 0.709 12.203", "Co -1.229 -0.709 14.188", "Co -1.229 0.710 16.161", "Co -1.229 -0.706 18.162", "Co -1.229 0.715 20.117", "Co 0.000 1.420 6.288", "Co 0.000 2.837 8.216", "Co 0.000 1.420 10.232", "Co 0.000 2.837 12.203", "Co 0.000 1.419 14.188", "Co 0.000 2.835 16.159", "Co 0.000 1.420 18.159", "Co 0.000 2.822 20.093", "H 0.000 0.040 21.059"]}}, "clean_slab_PBEsol": {"work_function_eV": 5.13, "moment_muB_per_cell": 25.66, "largest_move_from_the_crystal's_sites_ang": 0.03}, "rigid_opening_with_guests_PBEsol": {"columns": ["opening_ang", "energy_J_per_m2", "traction_GPa", "largest_moment_muB"], "rows": ["0 | 0.0 | 0.11 | 1.65", "0.25 | 0.405 | 26.9 | 1.66", "0.45 | 1.023 | 32.9 | 1.7", "0.5 | 1.188 | 33.0 | 1.71", "0.65 | 1.676 | 31.6 | 1.73", "0.9 | 2.411 | 26.2 | 1.74", "1.4 | 3.405 | 14.1 | 1.76", "2.2 | 4.062 | 3.96 | 1.76", "apart | 4.284 | – | 1.76"]}, "rigid_opening_clean_PBEsol": {"columns": ["opening_ang", "energy_J_per_m2", "traction_GPa", "largest_moment_muB"], "rows": ["0 | 0.0 | -0.15 | 1.64", "0.25 | 0.416 | 28.6 | 1.7", "0.45 | 1.075 | 35.6 | 1.74", "0.54 | 1.403 | 36.3 | 1.75", "0.65 | 1.801 | 35.5 | 1.76", "0.9 | 2.638 | 30.7 | 1.77", "1.4 | 3.865 | 18.5 | 1.77", "2.2 | 4.782 | 6.11 | 1.76", "apart | 5.145 | – | 1.75"]}, "run_times": ["PBEsol relaxation of the crystal, in VASP (2 atoms): 621 s on 16 vCPUs (AMD EPYC).", "a search of cuts and their faces on the learned potential PET-OMat (8 atoms): 59 s on 16 vCPUs (Intel Xeon).", "PBEsol relaxation of a slab, in VASP, 3 runs (8 to 17 atoms): 302 to 2,155 s each on 16 vCPUs (AMD EPYC).", "PBEsol relaxation of a slab, from a shake, in VASP, 3 runs (8 to 17 atoms): 1,439 to 4,251 s each on 16 vCPUs (AMD EPYC).", "a search of faces in a wider cell on the learned potential PET-OMat (16 atoms): 49 s on 16 vCPUs (Intel Xeon).", "a search of a guest's sites on the learned potential PET-OMat (16 atoms): 27 s on 16 vCPUs (AMD EPYC).", "PBEsol single point of the closed cell, in VASP, 3 runs (16 to 17 atoms): 724 to 4,089 s each on 16 vCPUs (AMD EPYC).", "PBEsol single point of a slab, in VASP, 4 runs (16 to 17 atoms): 1,917 to 3,058 s each on 16 vCPUs (AMD EPYC, Intel Xeon).", "PBEsol single point of a partly opened cut, in VASP, 14 runs (16 to 17 atoms): 1,207 to 2,605 s each on 16 vCPUs (AMD EPYC, Intel Xeon).", "r²SCAN relaxation of the crystal, in VASP (2 atoms): 538 s on 16 vCPUs (AMD EPYC).", "r²SCAN single point of the closed cell, in VASP, 2 runs (16 to 17 atoms): 2,916 to 3,380 s each on 16 vCPUs (AMD EPYC, Intel Xeon).", "r²SCAN single point of a slab, in VASP, 4 runs (16 to 17 atoms): 2,849 to 5,563 s each on 16 vCPUs (AMD EPYC, Intel Xeon).", "r²SCAN single point of a partly opened cut, in VASP, 2 runs (16 to 17 atoms): 2,606 to 3,091 s each on 16 vCPUs (AMD EPYC).", "RPBE relaxation of the crystal, in VASP (2 atoms): 219 s on 16 vCPUs (AMD EPYC).", "RPBE single point of the closed cell, in VASP, 2 runs (16 to 17 atoms): 1,525 to 1,733 s each on 16 vCPUs (AMD EPYC, Intel Xeon).", "RPBE single point of a slab, in VASP, 4 runs (16 to 17 atoms): 2,045 to 4,195 s each on 16 vCPUs (AMD EPYC, Intel Xeon).", "RPBE single point of a partly opened cut, in VASP, 2 runs (16 to 17 atoms): 1,687 to 2,391 s each on 16 vCPUs (AMD EPYC).", "r²SCAN+rVV10 single point of the closed cell, in VASP, 2 runs (16 to 17 atoms): 1,859 to 4,427 s each on 16 vCPUs (AMD EPYC).", "r²SCAN+rVV10 single point of a slab, in VASP, 4 runs (16 to 17 atoms): 2,741 to 3,733 s each on 16 vCPUs (AMD EPYC, Intel Xeon).", "r²SCAN+rVV10 single point of a partly opened cut, in VASP, 2 runs (16 to 17 atoms): 4,080 to 4,209 s each on 16 vCPUs (AMD EPYC).", "a search of a guest's sites under the faces on the learned potential PET-OMat (16 atoms): 24 s on 16 vCPUs (AMD EPYC).", "a search of a guest's sites in the crystal on the learned potential PET-OMat (16 atoms): 40 s on 16 vCPUs (AMD EPYC).", "PBEsol relaxation of the crystal with its guest, in VASP, 2 runs (17 atoms): 2,353 to 2,489 s each on 16 vCPUs (AMD EPYC, Intel Xeon).", "PBEsol relaxation of the crystal with its guest, from a shake, in VASP (17 atoms): 3,919 s on 16 vCPUs (AMD EPYC)."]}